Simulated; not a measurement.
{"reaction": "Cu(hfac) + CH3CH2I → Cu(C2H5)(hfac)I", "what": "Oxidative addition in the gas: the metal inserts into the C–I bond of CH3CH2I.", "abbreviations": {"hfac": "hexafluoroacetylacetonate, C5HO2F6"}, "about": "One reaction of two uncharged molecules in the gas. The first is a precursor for atomic layer or chemical vapour deposition, a fragment of one or the product of its earlier exchanges, and the other a co-reactant, etchant, by-product or radical that it may meet. Such reactions run where doses overlap, and are only analogues of those on a surface. The reaction was listed by rule, so the same pair may react faster in another way, and its molecules may never have been made. Each is taken as a monomer, though some, such as BH3 and many of Al's, dimerise. Formulas show which atoms are joined, and no multiple bonds.", "method": {"program": "PySCF 2.15.1, in Gaussian basis sets with density fitting. Elements beyond Kr have scalar-relativistic core potentials, and lighter ones no relativity.", "search": "The learned potential OrbMol-v2 searched each molecule's shapes, conformers and spins. It sought the path from random guesses with the bonds half made, and by drawing the free molecules together, and followed each saddle down on both sides. Isomers of one complex are taken to interconvert freely.", "structures": "The lowest few forms of each molecule and the lowest path's saddles were relaxed in ωB97X-D3(BJ), in def2-TZVP with def2-SVP on C and H. So were that path's intermediates, and the reactants' complex and the deepest one where the potential binds them by over 34 kJ/mol, in one whole spin. That functional also gave the harmonic vibrations (by finite differences), the dipoles, the Mayer bond orders and the Hirshfeld charges, whose free atoms are spherical, spin-restricted Hartree–Fock ones.", "energies": "Single points on those structures in def2-TZVPD, with no counterpoise correction. ωB97M-V is the main method, and each molecule has the spin that is lowest in it. Open shells are unrestricted, and so is a singlet saddle, pair's complex or molecule with a partly filled d shell, where ωB97X-D3(BJ) finds that lower. Those states were tested for stability only in that functional, from which the others start. The d⁰ molecules of Cr, Ru and Os were tested too, unless a doubt says otherwise, but are taken as open shells only where all four functionals prefer that by 8 kJ/mol or more, since exact exchange favours it. Other singlet molecules are restricted and untested. r²SCAN has no exact exchange, and usually puts barriers too low. Spin–orbit coupling is left out, but for the levels of free O, OH and halogen atoms, which are from separate first-order PBE0 runs in our DFT code.", "thermal_terms": "Ideal gases at 1 bar, of rigid rotors with unscaled harmonic vibrations, each in one conformer. The entropy of modes under about 100 cm⁻¹ is damped by Grimme's formula. All the methods share these terms.", "rates": "Transition-state theory from the free reactants over each saddle, with Eckart's tunnelling. That is in series with their meeting, as hard spheres 5 Å across, and with the products' parting, by detailed balance with such a meeting (or for a single product, with its falling apart at kT/h). They're forward rates, in the limit of high pressure, with any complex in a steady state. An error of 10 kJ/mol changes one eightfold at 300 °C. The shared entropies' error can be tenfold too, and isn't in the spread."}, "known_errors": ["Against measurements on small molecules, ωB97M-V missed three of our five marks. Its reaction enthalpies are off by 7 kJ/mol on average (8%) in 27 cases with no transition metal, which passed, and by 20 (24%) in 14 with one, which missed. Its 16 rates of abstraction are off threefold on average, which passed. Its 12 other rates are off twentyfold, and their changes between like cases by 106%, which missed. The worst are its only two of transition metals: Ti(NMe2)4 with NH3 is ten million times too slow, for no known reason, and Fe(CO)4 with H2, which changes spin, 20,000 times too fast. Its 20 activation energies are off by 7 kJ/mol (42%), which missed. In that order CCSD(T), which lacks that Ti case, is off by 6%, 16%, elevenfold, eightfold and 21%. Four more cases have no calculated rate. Nearly all the rates are of silanes and germanes, and none is of Mo, W, Ru, Rh or Ir, nor of an exchange between centres, a silylation, an addition to an oxo or a transfer of O.", "In 47 random cases with a rate, most of them small, a separate search from other random starts gave one over ten times higher in 1 (2%), by 300,000 times, and over ten times lower in 2.", "DFT refines only the potential's lowest saddle for a stage, unless that fails. "], "molecules": {"Cu(hfac)": {"spin": "singlet", "charges_e": ["Cu +0.47"], "dipole_D": 3.05, "symmetry_number": 2}, "CH3CH2I": {"spin": "singlet", "reacting_bonds": ["C–I 2.13 Å, order 1.03"], "charges_e": ["C -0.08"], "dipole_D": 1.91, "symmetry_number": 1}, "Cu(C2H5)(hfac)I": {"spin": "singlet", "reacting_bonds": ["Cu–C 1.98 Å, order 0.75", "Cu–I 2.40 Å, order 0.95"], "charges_e": ["Cu +0.49"], "dipole_D": 3.15, "symmetry_number": 1}}, "the_parted_bond_in_the_product": "C–I 2.89 Å, order 0.24", "reaction_enthalpy_at_298_K_kJ_mol": {"ωB97M-V": -39.3, "PW6B95-D3(BJ)": -54.4, "PBE0-D3(BJ)": -60.4, "r²SCAN-D4": -120.0, "range": "80.7 kJ/mol, 118% of their mean size", "signs": "agree"}, "of_which_zero_point_kJ_mol": 2.6, "reaction_entropy_at_298_K_J_mol_K": -173.7, "ωB97M-V_reaction_free_energy_at_1_bar_kJ_mol": {"100 °C": 26.5, "200 °C": 45.2, "300 °C": 63.8, "400 °C": 82.3}, "paths": [{"whole_spin": "singlet", "tries": 176, "path": "The lowest found. A lower one may exist.", "stages": [{"saddle_between": "the reactants' complex and the product, by descents in DFT", "imaginary_mode_cm-1": "159i", "enthalpy_over_the_free_reactants_at_298_K_kJ_mol": {"ωB97M-V": -30.3, "PW6B95-D3(BJ)": -44.2, "PBE0-D3(BJ)": -48.0, "r²SCAN-D4": -93.6, "range": "63.3 kJ/mol, 117% of their mean size", "signs": "agree"}, "of_which_zero_point_kJ_mol": -0.2, "entropy_at_298_K_J_mol_K": -173.1, "parting": ["C–I 2.50 Å, order 0.58"], "forming": ["Cu–C 2.11 Å, order 0.48", "Cu–I 2.41 Å, order 0.74"], "charge_on_the_first_reactants_atoms_e": -0.06, "structure_Å": "Cu 0.00 0.00 0.00; O 0.98 1.24 -1.22; C 1.73 2.18 -0.84; C 2.06 2.54 0.47; H 2.73 3.38 0.63; C 1.56 1.85 1.59; O 0.78 0.87 1.61; C 2.00 2.32 3.00; F 2.65 1.33 3.63; F 2.82 3.39 2.96; F 0.93 2.66 3.73; C 2.34 2.98 -2.01; F 1.36 3.51 -2.76; F 3.13 3.99 -1.61; F 3.07 2.18 -2.80; C -1.50 -0.35 -2.45; H -2.58 -0.53 -2.30; H -1.26 -0.57 -3.51; H -1.29 0.72 -2.29; C -0.66 -1.24 -1.57; H 0.43 -1.10 -1.70; H -0.87 -2.30 -1.69; I -1.76 -1.51 0.65"}], "lowest_complexes_found": [{"what": "the reactants' complex", "enthalpy_over_the_free_reactants_at_298_K_kJ_mol": {"ωB97M-V": -101.9, "PW6B95-D3(BJ)": -106.2, "PBE0-D3(BJ)": -109.4, "r²SCAN-D4": -124.8, "range": "22.9 kJ/mol, 21% of their mean size", "signs": "agree"}, "entropy_at_298_K_J_mol_K": -158.1, "parting": ["C–I 2.14 Å, order 0.99"], "forming": ["Cu–C 3.36 Å, order 0.00", "Cu–I 2.45 Å, order 0.66"], "charge_on_the_first_reactants_atoms_e": -0.21}]}], "rates": {"°C": [100, 200, 300, 400], "log10_rate_constant_cm3_per_molecule_and_s": {"ωB97M-V": [-11.4, -12.2, -12.7, -13.1], "PW6B95-D3(BJ)": [-9.9, -10.7, -11.5, -12.0], "PBE0-D3(BJ)": [-9.7, -10.3, -11.1, -11.7], "r²SCAN-D4": [-9.7, -9.6, -9.6, -9.5], "range": [1.7, 2.6, 3.1, 3.6]}, "ωB97M-V_log10_chance_per_collision": [-1.7, -2.6, -3.2, -3.6], "ωB97M-V_limited_at_300_°C_by": "a saddle", "ωB97M-V_tunnelling_factor_at_the_highest_saddle": [1.0, 1.0, 1.0, 1.0]}, "doubts": ["A single product has to lose its energy in collisions, so at a reactor's low pressure the rate can be far lower, or the product may fall apart in another way.", "Only side-on paths were sought, and none by attack on the carbon's back or by radicals.", "Some of these results are doubtful; see the notes after them."], "notes_on_the_results": {"doubts": ["In ωB97X-D3(BJ) Cu(C2H5)(hfac)I has a singlet form at least 71 kJ/mol lower, in which a new C–I bond has formed and a ligand has left the Cu, so it may not last.", "Its highest saddle lies below the free reactants in electronic energy, where transition-state theory overstates the rate. No barrier was sought on the way into the complex before it."]}, "run_times": ["search over shapes, conformers and spins, with the learned potential OrbMol-v2, 3 runs (8 to 23 atoms): 19 to 118 s each on 4 vCPUs (AMD EPYC).", "ωB97X-D3(BJ) relaxations and vibrations, and single points in four functionals, in PySCF (15 atoms): 1,725 s on 16 vCPUs (AMD EPYC).", "ωB97X-D3(BJ) relaxations and vibrations, and single points in four functionals, in PySCF (8 atoms): 100 s on 4 vCPUs (AMD EPYC).", "ωB97X-D3(BJ) relaxations and vibrations, and single points in four functionals, in PySCF (23 atoms): 6,440 s on 32 vCPUs (AMD EPYC).", "search for a reaction's path, with the learned potential OrbMol-v2, 2 runs (23 atoms): 717 to 976 s each on 16 vCPUs (AMD EPYC).", "ωB97X-D3(BJ) saddle search and vibrations, and single points in four functionals, in PySCF (23 atoms): 10,528 s on 32 vCPUs (AMD EPYC).", "ωB97X-D3(BJ) relaxation of a complex, its vibrations, and single points in four functionals, in PySCF (23 atoms): 7,080 s on 32 vCPUs (Intel Xeon)."]}